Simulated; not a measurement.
{"material": "R-3m AgScO₂(11-20) on C2/m ZnV₂O₆(201)", "family": "junctions of semiconductors and insulators", "design": {"substrate": "ZnV2O6", "film": "AgScO2", "fit": 1}, "method": "One abrupt interface between two stoichiometric slabs in vacuum, at 0 K, with the film strained to the substrate. Indices are on the axes of each space group's standard setting. Each crystal was relaxed beforehand in r²SCAN+rVV10 in VASP. The learned potential PET-MAD ranked its faces and endings, and with D3 chose the arrangement, and but for magnetic metals and some other magnets set the film's thinning and inner displacements and each slab's far face, which DFT holds as they are. r²SCAN+rVV10 in our DFT code (PAW, 480 eV, dipole correction) relaxed up to 6 Å on each side of the interface, and the same atoms of each slab alone, for up to three pairs of endings. The values are those of the pair with the highest work of separation less the cost of its two cuts, which is the potential's less what the bare slabs gain in DFT. Band edges are those of the unstrained bulk crystals in HSE06, plus any spin–orbit shift from r²SCAN in VASP, lined up by the atoms' potentials in each slab's middle, and followed to the interface along any field there.", "check_against_measurements": {"summary": "The valence offsets were compared with published measurements on 103 pairs, whatever face was measured, and the conduction offsets on 40, many of them derived from measured gaps. They were 0.91 and 0.93 eV off (root mean square). Half of the valence offsets were within 0.38 eV, but 19 missed by over 1 eV, and the worst by 3.9 eV. Sorted afterwards, those with a face that is said to be made neutral by a partly filled plane, or with a warning of a field, did no better than predicting no change, and those with a gap of over 6 eV were about 1.2 eV off. The work and the dipole are unchecked. About a fifth of the library was added after this comparison: most of its magnets, ordered alloys and semimetals, every crystal of over 24 atoms, and those with Pr, Nd or a noble gas.", "properties": {"valence offset": {"bar": "missed, with a mean error in a change of 0.92 eV, against a bar of 0.35 and 1.76 for predicting no change", "least_change_taken_as_resolved": "0.95 eV"}, "conduction offset": {"bar": "missed, with a mean error in a change of 0.70 eV, against a bar of 0.35 and 1.42 for predicting no change", "least_change_taken_as_resolved": "0.95 eV"}}}, "known_limit": "Our DFT code often warns that a k-mesh, which is shifted off Γ, lacks the crystal's symmetry. For 107 bulk crystals with that warning, the HSE06 gaps were within 0.1 eV of VASP's. Its effect on the slabs is untested.", "warnings": ["Nothing tests how far the two crystals would react in time, or whether this interface could be grown. Other faces, endings or oxygen contents can give very different values."], "substrate": {"formula": "ZnV2O6", "space_group": "C2/m", "lattice_lengths_A": [9.21, 3.495, 6.505], "face": "(201)", "cells_in_the_ending": 1, "outer_planes_before_relaxing": "O, O at 1.0 Å, ZnV₂O at 1.7 Å, O at 1.9 Å", "on_the_relaxed_bare_face": "each element's outermost atom lies at a depth of 0.0 Å for O, 1.5 Å for V and 2.1 Å for Zn", "hse06_gap_eV": 3.58, "r2scan_rvv10_gap_without_spin_orbit_coupling_eV": 2.41, "spin_orbit_coupling_included": true, "bare_ionisation_energy_eV": 9.23, "bare_electron_affinity_eV": 5.65}, "film": {"formula": "AgScO2", "space_group": "R-3m", "lattice_lengths_A": [3.199, 3.199, 18.572], "face": "(11-20)", "cells_in_the_ending": 1, "outer_planes_before_relaxing": "AgScO₂, AgScO₂ at 1.6 Å", "on_the_relaxed_bare_face": "each element's outermost atom lies at a depth of 0.0 Å for O, 0.1 Å for Ag and 0.1 Å for Sc", "note": "The lattice lengths are the unstrained crystal's, and the bare levels the strained film's.", "hse06_gap_eV": 3.52, "r2scan_rvv10_gap_without_spin_orbit_coupling_eV": 2.52, "spin_orbit_coupling_included": true, "bare_ionisation_energy_eV": 5.55, "bare_electron_affinity_eV": 2.02}, "fit": "2 cells of AgScO₂(11-20) on 2 of ZnV₂O₆(201), with [2-201] along [010], in 65.1 Å² and 222 atoms; the film is strained by −1.1% and −4.0% in the plane and +2.3% along its normal", "values": {"valence_offset_eV": 2.18, "conduction_offset_eV": 2.12, "work_of_separation_J_per_m2": 0.77, "shortest_distance_across_A": 1.85, "interface_dipole_eV": -1.5, "alignment": "staggered (type II), with the lower conduction edge in ZnV₂O₆ and the higher valence edge in AgScO₂"}, "standard_errors": {}, "definitions": {"valence_offset_eV": "The film's valence edge less the substrate's.", "conduction_offset_eV": "The film's conduction edge less the substrate's.", "work_of_separation_J_per_m2": "The energy to part the interface into two relaxed slabs, with the film still strained.", "shortest_distance_across_A": "The shortest distance between an atom of the substrate and one of the film.", "interface_dipole_eV": "How far joining raises the film's levels against the substrate's, from where a common vacuum level puts them."}, "search": ["the learned potential PET-MAD, with D3's dispersion, relaxed 32 placings, and has a work of separation of 0.85 J/m² for this one", "ZnV₂O₆ ends, before relaxing and in one cell of its face, in O, O at 1.0 Å, ZnV₂O at 1.7 Å, O at 1.9 Å", "AgScO₂ ends, before relaxing and in one cell of its face, in AgScO₂, AgScO₂ at 1.6 Å"], "other_endings": [], "bonding": "shortest distance across 1.85 Å (O–V, the film's atom first); contacts within 1.17 times their covalent radii and 0.7 Å of both atoms' shortest: O–V 1.5 per nm² at 1.85 Å, Sc–O 6.1 per nm² at 2.21–2.33 Å, Ag–Zn 1.5 per nm² at 3.04 Å", "structure": {"cell_A": [[-6.991, 0.0, 0.0], [-1.748, -9.317, 0.0], [0.0, 0.0, 53.76]], "symbols": "O O O V Zn V O O O O O O V Zn V O O O O O O V Zn V O O O O O O V Zn V O O O O O O V Zn V O O O O O O V Zn V O O O O O O V Zn V O O O O O O V Zn V O O O O O O V Zn V O O O O O O V Zn V O O O O O O V Zn V O O O O O O V Zn V O O O O O O V Zn V O O O O O O V Zn V O O O Ag Sc O O Ag Sc O O Ag Sc O O Ag Sc O O Ag Sc O O Ag Sc O O Ag Sc O O Ag Sc O O Ag Sc O O Ag Sc O O Ag Sc O O Ag Sc O O Ag Sc O O Ag Sc O O Ag Sc O O Ag Sc O O Ag Sc O O Ag Sc O O Ag Sc O O Ag Sc O O Ag Sc O O Ag Sc O O Ag Sc O O Ag Sc O O", "substrate_atoms": 126, "positions_from_the_learned_potential_A": [[-3.5, -3.85, 6.75], [-3.49, -8.57, 8.04], [-3.49, -1.28, 8.3], [-3.5, -3.48, 8.27], [-3.49, -6.87, 8.9], [-5.24, -0.8, 8.7], [-5.24, -2.87, 8.57], [-3.5, -5.0, 9.12], [-5.24, -7.27, 9.92], [-5.24, -0.56, 10.35], [-3.5, -2.84, 10.94], [-5.24, -4.88, 11.41], [-5.24, -6.97, 11.58], [-3.49, -1.01, 11.59], [-3.5, -4.33, 11.65], [-3.5, -6.48, 11.77], [-5.24, -8.49, 12.29], [-5.24, -1.49, 12.85], [-3.5, -4.05, 13.3], [-5.24, -6.37, 13.86], [-3.5, -8.41, 14.39], [-5.24, -1.19, 14.49], [-5.24, -4.53, 14.55], [-5.24, -7.88, 14.62], [-3.5, -0.66, 14.72], [-5.24, -2.7, 15.25], [-3.5, -5.02, 15.81], [-5.24, -7.57, 16.26], [-5.24, -0.57, 16.82], [-3.5, -2.61, 17.35], [-3.5, -4.71, 17.45], [-3.5, -8.06, 17.52], [-5.24, -2.09, 17.58], [-5.24, -4.19, 17.68], [-3.5, -6.22, 18.21], [-5.24, -8.54, 18.77], [-5.24, -1.78, 19.23], [-3.5, -4.1, 19.79], [-5.24, -6.14, 20.32], [-5.24, -8.24, 20.41], [-3.5, -2.27, 20.48], [-3.5, -5.61, 20.55], [-3.5, -7.71, 20.64], [-3.5, -0.43, 21.17], [-5.24, -2.75, 21.73], [-3.48, -5.38, 22.22], [-5.26, -7.58, 22.8], [-5.26, -0.35, 23.18], [-5.27, -2.5, 23.37], [-4.95, -5.84, 23.7], [-5.29, -9.16, 23.36], [-3.53, -1.97, 23.57], [-5.27, -3.98, 24.2], [-3.89, -6.46, 25.34], [-5.34, -8.93, 25.07], [-5.36, -1.81, 25.77], [-3.45, -3.76, 26.32], [-3.53, -6.4, 27.0], [-3.52, -9.17, 25.78], [-5.28, -3.34, 26.51], [-5.5, -5.41, 27.05], [-3.33, -8.09, 27.35], [-5.12, -2.98, 28.08], [-6.99, -3.85, 6.75], [-6.99, -8.57, 8.04], [-6.99, -1.28, 8.3], [-6.99, -3.48, 8.27], [-6.99, -6.87, 8.9], [-1.74, -0.8, 8.7], [-1.75, -2.87, 8.57], [-6.99, -5.0, 9.12], [-1.74, -7.27, 9.92], [-1.74, -0.56, 10.35], [-6.99, -2.84, 10.94], [-1.75, -4.88, 11.41], [-1.75, -6.97, 11.58], [-6.98, -1.01, 11.59], [-6.99, -4.33, 11.65], [-6.99, -6.48, 11.77], [-1.75, -8.49, 12.29], [-1.75, -1.49, 12.85], [-6.99, -4.05, 13.3], [-1.75, -6.37, 13.86], [-6.99, -8.41, 14.39], [-1.75, -1.19, 14.49], [-1.75, -4.53, 14.55], [-1.75, -7.88, 14.62], [-6.99, -0.66, 14.72], [-1.75, -2.7, 15.25], [-6.99, -5.02, 15.81], [-1.75, -7.57, 16.26], [-1.75, -0.57, 16.82], [-6.99, -2.61, 17.35], [-6.99, -4.71, 17.45], [-6.99, -8.06, 17.52], [-1.75, -2.09, 17.58], [-1.75, -4.19, 17.68], [-6.99, -6.22, 18.21], [-1.75, -8.54, 18.77], [-1.75, -1.78, 19.23], [-6.99, -4.1, 19.79], [-1.75, -6.14, 20.32], [-1.75, -8.24, 20.41], [-6.99, -2.27, 20.48], [-6.99, -5.61, 20.55], [-6.99, -7.71, 20.64], [-6.99, -0.43, 21.17], [-1.75, -2.75, 21.73], [-6.95, -5.28, 22.17], [-1.75, -7.6, 22.72], [-1.77, -0.28, 23.2], [-1.78, -2.52, 23.39], [-1.5, -5.78, 23.32], [-1.77, -9.16, 23.35], [-7.01, -1.96, 23.55], [-1.81, -4.04, 24.05], [-7.04, -6.22, 24.8], [-1.71, -8.86, 25.03], [-1.76, -1.76, 25.43], [-7.24, -3.81, 26.47], [-7.11, -6.05, 26.44], [-7.04, -9.24, 26.1], [-1.88, -2.98, 26.6], [-1.87, -5.83, 26.98], [-6.97, -7.6, 27.07], [-2.06, -2.03, 27.93], [-3.23, -2.38, 46.87], [-4.1, -7.04, 46.88], [-5.82, -6.07, 47.0], [-5.01, -3.35, 47.01], [-1.92, -4.71, 45.32], [-5.42, -4.71, 45.51], [-7.19, -3.63, 45.41], [-3.65, -5.79, 45.4], [-3.23, -2.38, 43.75], [-4.11, -7.04, 43.75], [-5.87, -5.96, 43.79], [-4.97, -3.47, 43.79], [-1.92, -4.71, 42.16], [-5.42, -4.71, 42.16], [-7.18, -3.62, 42.16], [-3.65, -5.8, 42.16], [-3.23, -2.38, 40.53], [-4.1, -7.04, 40.53], [-5.87, -5.95, 40.53], [-4.96, -3.48, 40.53], [-1.92, -4.71, 38.89], [-5.42, -4.71, 38.89], [-7.18, -3.62, 38.89], [-3.65, -5.8, 38.89], [-3.23, -2.38, 37.25], [-4.1, -7.04, 37.25], [-5.87, -5.95, 37.25], [-4.96, -3.48, 37.25], [-1.92, -4.71, 35.62], [-5.42, -4.71, 35.62], [-7.18, -3.62, 35.62], [-3.65, -5.8, 35.62], [-3.25, -2.39, 34.0], [-4.1, -7.04, 33.97], [-5.89, -5.99, 34.05], [-4.98, -3.48, 33.99], [-1.99, -4.75, 32.42], [-5.51, -4.76, 32.38], [-7.25, -3.67, 32.45], [-3.72, -5.82, 32.33], [-3.37, -2.45, 30.86], [-4.26, -7.17, 30.7], [-5.98, -6.05, 30.79], [-5.07, -3.55, 30.76], [-4.9, -0.16, 29.31], [-5.62, -4.77, 29.21], [-7.37, -3.96, 29.45], [-3.87, -5.94, 28.87], [-7.6, -7.04, 46.87], [-6.72, -2.38, 46.88], [-1.45, -1.42, 47.0], [-2.39, -8.01, 47.01], [-4.54, -0.05, 45.32], [-1.05, -0.05, 45.51], [-4.56, -8.29, 45.41], [-6.27, -1.13, 45.4], [-7.6, -7.04, 43.75], [-6.73, -2.38, 43.75], [-1.5, -1.3, 43.79], [-2.35, -8.12, 43.79], [-4.54, -0.05, 42.16], [-1.05, -0.05, 42.16], [-4.56, -8.28, 42.16], [-6.27, -1.15, 42.16], [-7.6, -7.04, 40.53], [-6.73, -2.38, 40.53], [-1.5, -1.29, 40.53], [-2.34, -8.13, 40.53], [-4.54, -0.05, 38.89], [-1.05, -0.05, 38.89], [-4.56, -8.28, 38.89], [-6.27, -1.15, 38.89], [-7.6, -7.04, 37.25], [-6.73, -2.38, 37.25], [-1.5, -1.29, 37.25], [-2.34, -8.13, 37.25], [-4.54, -0.05, 35.62], [-1.05, -0.05, 35.62], [-4.56, -8.28, 35.62], [-6.27, -1.15, 35.62], [-7.61, -7.07, 34.01], [-6.74, -2.39, 33.96], [-1.52, -1.31, 34.03], [-2.35, -8.13, 33.99], [-4.6, -0.09, 32.38], [-1.09, -0.08, 32.35], [-4.61, -8.32, 32.45], [-6.33, -1.16, 32.34], [-7.74, -7.13, 30.79], [-6.85, -2.42, 30.64], [-1.64, -1.4, 30.86], [-2.5, -8.2, 30.65], [-2.19, -4.85, 29.48], [-1.43, -0.25, 29.14], [-4.89, -8.58, 29.5], [-6.65, -1.09, 29.11]], "relaxed_positions_A": [[-3.5, -3.85, 6.75], [-3.49, -8.57, 8.04], [-3.49, -1.28, 8.3], [-3.5, -3.48, 8.27], [-3.49, -6.87, 8.9], [-5.24, -0.8, 8.7], [-5.24, -2.87, 8.57], [-3.5, -5.0, 9.12], [-5.24, -7.27, 9.92], [-5.24, -0.56, 10.35], [-3.5, -2.84, 10.94], [-5.24, -4.88, 11.41], [-5.24, -6.97, 11.58], [-3.49, -1.01, 11.59], [-3.5, -4.33, 11.65], [-3.5, -6.48, 11.77], [-5.24, -8.49, 12.29], [-5.24, -1.49, 12.85], [-3.5, -4.05, 13.3], [-5.24, -6.37, 13.86], [-3.5, -8.41, 14.39], [-5.24, -1.19, 14.49], [-5.24, -4.53, 14.55], [-5.24, -7.88, 14.62], [-3.5, -0.66, 14.72], [-5.24, -2.7, 15.25], [-3.5, -5.02, 15.81], [-5.24, -7.57, 16.26], [-5.24, -0.57, 16.82], [-3.5, -2.61, 17.35], [-3.5, -4.71, 17.45], [-3.5, -8.06, 17.52], [-5.24, -2.09, 17.58], [-5.24, -4.19, 17.68], [-3.5, -6.22, 18.21], [-5.24, -8.54, 18.77], [-5.24, -1.78, 19.23], [-3.5, -4.1, 19.79], [-5.24, -6.14, 20.32], [-5.24, -8.24, 20.41], [-3.5, -2.27, 20.48], [-3.5, -5.61, 20.55], [-3.5, -7.71, 20.64], [-3.5, -0.43, 21.17], [-5.24, -2.75, 21.73], [-3.49, -5.38, 22.2], [-5.25, -7.6, 22.79], [-5.26, -0.36, 23.18], [-5.27, -2.51, 23.38], [-4.95, -5.89, 23.79], [-5.29, -9.16, 23.39], [-3.53, -1.96, 23.56], [-5.25, -4.0, 24.17], [-3.85, -6.47, 25.35], [-5.33, -8.92, 25.08], [-5.32, -1.83, 25.73], [-3.44, -3.81, 26.35], [-3.46, -6.41, 27.03], [-3.52, -9.2, 25.84], [-5.26, -3.36, 26.52], [-5.5, -5.39, 27.02], [-3.25, -8.1, 27.36], [-5.13, -2.97, 28.07], [-6.99, -3.85, 6.75], [-6.99, -8.57, 8.04], [-6.99, -1.28, 8.3], [-6.99, -3.48, 8.27], [-6.99, -6.87, 8.9], [-1.74, -0.8, 8.7], [-1.75, -2.87, 8.57], [-6.99, -5.0, 9.12], [-1.74, -7.27, 9.92], [-1.74, -0.56, 10.35], [-6.99, -2.84, 10.94], [-1.75, -4.88, 11.41], [-1.75, -6.97, 11.58], [-6.98, -1.01, 11.59], [-6.99, -4.33, 11.65], [-6.99, -6.48, 11.77], [-1.75, -8.49, 12.29], [-1.75, -1.49, 12.85], [-6.99, -4.05, 13.3], [-1.75, -6.37, 13.86], [-6.99, -8.41, 14.39], [-1.75, -1.19, 14.49], [-1.75, -4.53, 14.55], [-1.75, -7.88, 14.62], [-6.99, -0.66, 14.72], [-1.75, -2.7, 15.25], [-6.99, -5.02, 15.81], [-1.75, -7.57, 16.26], [-1.75, -0.57, 16.82], [-6.99, -2.61, 17.35], [-6.99, -4.71, 17.45], [-6.99, -8.06, 17.52], [-1.75, -2.09, 17.58], [-1.75, -4.19, 17.68], [-6.99, -6.22, 18.21], [-1.75, -8.54, 18.77], [-1.75, -1.78, 19.23], [-6.99, -4.1, 19.79], [-1.75, -6.14, 20.32], [-1.75, -8.24, 20.41], [-6.99, -2.27, 20.48], [-6.99, -5.61, 20.55], [-6.99, -7.71, 20.64], [-6.99, -0.43, 21.17], [-1.75, -2.75, 21.73], [-6.98, -5.28, 22.16], [-1.75, -7.61, 22.73], [-1.77, -0.3, 23.22], [-1.78, -2.53, 23.39], [-1.47, -5.81, 23.39], [-1.76, -9.17, 23.39], [-7.0, -1.96, 23.55], [-1.82, -4.05, 24.05], [-6.98, -6.22, 24.75], [-1.69, -8.88, 25.05], [-1.77, -1.76, 25.43], [-7.23, -3.79, 26.44], [-7.08, -6.06, 26.42], [-7.02, -9.32, 26.23], [-1.86, -3.0, 26.61], [-1.8, -5.82, 26.95], [-6.92, -7.61, 27.04], [-2.04, -2.06, 27.94], [-3.23, -2.39, 46.88], [-4.1, -7.05, 46.88], [-5.82, -6.09, 47.01], [-5.01, -3.37, 47.01], [-1.92, -4.72, 45.32], [-5.42, -4.72, 45.52], [-7.18, -3.65, 45.41], [-3.64, -5.8, 45.41], [-3.23, -2.4, 43.76], [-4.1, -7.05, 43.76], [-5.86, -5.97, 43.79], [-4.97, -3.48, 43.79], [-1.92, -4.72, 42.17], [-5.41, -4.72, 42.17], [-7.18, -3.63, 42.17], [-3.65, -5.82, 42.17], [-3.23, -2.39, 40.54], [-4.1, -7.05, 40.53], [-5.87, -5.96, 40.53], [-4.96, -3.49, 40.53], [-1.92, -4.72, 38.9], [-5.41, -4.72, 38.9], [-7.18, -3.63, 38.9], [-3.65, -5.82, 38.9], [-3.23, -2.39, 37.26], [-4.1, -7.05, 37.26], [-5.87, -5.96, 37.26], [-4.96, -3.49, 37.26], [-1.92, -4.72, 35.63], [-5.41, -4.72, 35.62], [-7.18, -3.63, 35.62], [-3.65, -5.82, 35.62], [-3.25, -2.4, 34.01], [-4.1, -7.05, 33.99], [-5.89, -6.0, 34.03], [-4.97, -3.5, 33.98], [-1.98, -4.77, 32.46], [-5.51, -4.77, 32.39], [-7.25, -3.68, 32.42], [-3.72, -5.84, 32.31], [-3.38, -2.45, 30.87], [-4.28, -7.21, 30.73], [-5.97, -6.06, 30.77], [-5.07, -3.56, 30.74], [-4.86, -0.22, 29.24], [-5.63, -4.79, 29.22], [-7.37, -3.98, 29.4], [-3.86, -5.96, 28.78], [-7.6, -7.05, 46.88], [-6.72, -2.39, 46.88], [-1.45, -1.43, 47.01], [-2.39, -8.03, 47.01], [-4.54, -0.06, 45.32], [-1.05, -0.07, 45.52], [-4.56, -8.3, 45.41], [-6.27, -1.14, 45.41], [-7.6, -7.05, 43.76], [-6.73, -2.4, 43.76], [-1.5, -1.31, 43.79], [-2.35, -8.14, 43.79], [-4.54, -0.06, 42.17], [-1.04, -0.07, 42.17], [-4.56, -8.29, 42.17], [-6.27, -1.16, 42.17], [-7.6, -7.05, 40.54], [-6.73, -2.39, 40.53], [-1.5, -1.3, 40.53], [-2.34, -8.15, 40.53], [-4.54, -0.06, 38.9], [-1.04, -0.07, 38.9], [-4.56, -8.29, 38.9], [-6.27, -1.16, 38.9], [-7.6, -7.05, 37.26], [-6.73, -2.39, 37.26], [-1.5, -1.3, 37.26], [-2.34, -8.15, 37.26], [-4.54, -0.06, 35.63], [-1.04, -0.07, 35.62], [-4.56, -8.29, 35.62], [-6.27, -1.16, 35.62], [-7.61, -7.08, 34.01], [-6.74, -2.4, 33.98], [-1.52, -1.32, 34.02], [-2.35, -8.14, 33.98], [-4.6, -0.11, 32.39], [-1.07, -0.09, 32.37], [-4.61, -8.35, 32.43], [-6.32, -1.19, 32.32], [-7.72, -7.16, 30.76], [-6.86, -2.44, 30.64], [-1.64, -1.41, 30.85], [-2.49, -8.21, 30.64], [-2.23, -4.84, 29.62], [-1.42, -0.25, 29.16], [-4.88, -8.58, 29.44], [-6.63, -1.1, 29.09]], "largest_force_eV_per_A": 0.045}, "notes_on_the_results": {"warnings": ["In the slab of AgScO₂, the elements' potentials have shifted from the bulk's by amounts that differ by 0.29 eV, and their mean places its edges."]}, "run_times": ["structure search with the learned potential PET-MAD and D3 (222 atoms): 803 s on 16 vCPUs (AMD EPYC).", "r²SCAN+rVV10 potentials and edges of a bulk crystal in our DFT code, 2 runs (4 to 9 atoms): 5 to 8 s each on 16 vCPUs (AMD EPYC).", "HSE06 band edges of a bulk crystal in our DFT code, 2 runs (4 to 9 atoms): 9 s each on 16 vCPUs (AMD EPYC).", "r²SCAN+rVV10 relaxation of a slab in our DFT code, 3 runs (96 to 222 atoms): 87 to 427 s each on 16 vCPUs (Intel Xeon).", "r²SCAN+rVV10 single point of a slab in our DFT code, 3 runs (96 to 222 atoms): 41 to 216 s each on 16 vCPUs (AMD EPYC, Intel Xeon)."]}